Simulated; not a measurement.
{"formula": "K2AgPS4", "space_group": "P-1", "property": "Bader charges", "method": {"name": "r²SCAN+rVV10, with Bader's analysis of the density", "program": "our DFT code", "known_error": "In our tests on over 100 crystals, our DFT code's and VASP's mean charges of an element differed by 0.01 e in the median, and by about 0.3 e at most, in perchlorates, where our DFT code's match a calculation with all the electrons."}, "notes": ["Sites are numbered by element in the order of the structure's list, and are given only where an element's atoms differ by 0.05 e or more.", "A Bader charge is not an oxidation state: in a salt it's usually smaller, and in an alloy it also counts how the atoms share the space.", "Our own script averages the atoms' charges, and gives any maximum of the density on a bond between two like atoms of a non-metal or metalloid to those atoms.", "The remaining notes are on the crystal's structure and ground state.", "r²SCAN+rVV10 puts Cu's and Ag's filled d levels too high, so such a compound's gap is typically 0.6 to 1.1 eV too narrow, and can close."], "values": {"mean_charges_e": {"K": 0.83, "Ag": 0.39, "P": 1.54, "S": -0.9}, "charges_of_unlike_sites_e": {"S1": -0.89, "S2": -0.87, "S3": -0.97, "S4": -0.87}, "mean_basin_volumes_Å3": {"K": 21.6, "Ag": 21.6, "P": 10.4, "S": 31.0}}, "structure": {"cell": {"a": 6.52, "b": 6.721, "c": 10.601, "alpha": 95.51, "beta": 106.7, "gamma": 112.8}, "sites": [["K", "2i", 0.0606, 0.0294, 0.3054], ["K", "2i", 0.3578, 0.7266, 0.1034], ["Ag", "2i", 0.2921, 0.6024, 0.4113], ["P", "2i", 0.3658, 0.6476, 0.7402], ["S", "2i", 0.0676, 0.5703, 0.7937], ["S", "2i", 0.3276, 0.36, 0.6266], ["S", "2i", 0.3373, 0.2208, 0.0908], ["S", "2i", 0.3851, 0.8781, 0.6244]], "relaxed_in": "r²SCAN+rVV10", "starting_structure": "a guess, made by putting other elements into another crystal's structure, and relaxing or resizing it with learned potentials"}, "ground_state": {"method": "r²SCAN+rVV10", "program": "our DFT code", "energy_above_hull_meV_per_atom": 9, "magnetic_order": "none"}, "run_times": {"this_property": ["Our DFT code, r²SCAN+rVV10 single point with Bader charges (16 atoms, 112 k-points): 24 s on 16 vCPUs (Intel Xeon)."]}}